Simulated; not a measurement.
{"material": "amorphous Si₆₈Sc₁₄Mg₁₀Al₈ oxynitride with 23% N", "family": "silicate, aluminate and oxynitride glasses", "design": {"Al": 8, "Mg": 10, "Sr": 0, "La": 0, "Y": 0, "Sc": 14, "Ta": 0, "Ti": 0, "nitrogen": 23}, "nominal_atomic_percent": {"Si": 26.1, "Sc": 5.37, "Mg": 3.84, "Al": 3.07, "O": 47.45, "N": 14.17}, "method": "One small cell of this glass, which a learned potential quenched from the melt. r²SCAN in the DFT code relaxed the atoms without spin, in a cell whose volume the potential had set, and HSE06 was run on the result. A gap lies between a cell's highest filled and lowest empty levels at Γ, so tail and defect states count. The formation energy is from the elements' crystals and O₂ and N₂ molecules, with no correction. The quench is many orders of magnitude faster than any real melt's, and the glass has no hydrogen or pores, so a deposited film may be denser or lighter. This composition may crystallise, unmix or lose nitrogen when it is really melted.", "check_against_measurements": "None of these values has been checked against measurements.", "atoms_in_the_cell": {"Al": 2, "Mg": 3, "N": 12, "O": 38, "Sc": 4, "Si": 22}, "shows_crystalline_order": false, "formation_energy_ev_per_atom": -2.526, "r2scan_gap_ev": 3.103, "hse06_gap_ev": 4.391, "relaxation": {"converged": true, "steps": 7, "energy_change_ev": -0.123, "largest_force_left_ev_per_angstrom": 0.055}, "structure_from_the_learned_potential": {"cubic_cell_side_angstrom": 10.122, "positions_angstrom": {"Al": [[4.483, 9.239, 3.882], [8.48, 1.519, 8.479]], "Mg": [[3.863, 4.62, 9.616], [6.752, 7.972, 2.257], [5.79, 3.965, 2.291]], "N": [[5.806, 5.352, 9.366], [8.1, 9.807, 8.638], [7.012, 2.673, 8.35], [0.829, 1.337, 4.668], [6.294, 9.973, 3.86], [8.894, 6.244, 4.854], [3.602, 0.42, 0.546], [0.326, 6.965, 1.631], [8.014, 8.855, 5.867], [3.006, 0.103, 4.528], [7.505, 7.543, 0.258], [0.663, 8.563, 5.201]], "O": [[4.536, 1.548, 8.466], [1.319, 5.157, 4.233], [8.541, 4.824, 9.152], [1.947, 1.993, 9.135], [9.271, 2.169, 9.937], [0.768, 6.043, 9.354], [4.569, 8.59, 2.214], [7.193, 3.603, 0.792], [7.502, 6.138, 2.439], [3.989, 7.776, 4.821], [9.42, 9.371, 0.857], [4.168, 5.338, 3.293], [6.173, 6.576, 4.568], [9.548, 3.588, 5.126], [5.417, 1.754, 2.279], [9.663, 3.987, 1.659], [5.064, 3.203, 6.594], [2.477, 8.068, 0.418], [6.927, 4.136, 3.894], [1.095, 9.471, 2.672], [2.815, 4.135, 7.887], [4.917, 8.004, 9.808], [8.291, 1.285, 5.105], [8.825, 8.476, 3.269], [4.047, 3.312, 0.953], [2.867, 2.259, 2.867], [2.572, 5.474, 0.889], [1.972, 7.161, 7.411], [3.999, 5.42, 5.892], [8.08, 1.73, 2.301], [9.397, 7.525, 7.701], [6.177, 0.753, 6.508], [0.358, 5.193, 6.861], [2.765, 9.834, 7.968], [2.83, 3.007, 5.409], [6.695, 7.564, 7.868], [6.896, 9.868, 1.2], [9.753, 2.044, 7.219]], "Sc": [[0.802, 3.393, 8.491], [8.826, 5.793, 0.873], [2.56, 8.649, 6.395], [2.394, 4.563, 2.698]], "Si": [[7.05, 4.156, 9.265], [7.999, 9.169, 0.102], [0.56, 6.555, 7.794], [1.245, 9.816, 4.25], [8.654, 2.825, 1.195], [1.584, 6.721, 0.55], [9.636, 2.044, 5.527], [3.919, 1.822, 1.548], [10.03, 8.519, 2.092], [7.442, 5.635, 4.007], [4.568, 6.233, 4.619], [2.485, 1.759, 4.439], [0.017, 5.09, 5.194], [8.034, 8.451, 7.538], [9.18, 8.004, 4.87], [7.162, 0.138, 5.337], [6.747, 0.793, 2.467], [3.91, 8.803, 0.71], [6.203, 7.035, 9.351], [3.647, 3.959, 6.498], [3.131, 0.892, 8.991], [5.722, 2.012, 7.476]]}}, "structure_relaxed_by_dft": {"cubic_cell_side_angstrom": 10.122, "positions_angstrom": {"Al": [[4.473, 9.24, 3.873], [8.463, 1.497, 8.482]], "Mg": [[3.862, 4.624, 9.613], [6.732, 7.954, 2.242], [5.858, 4.015, 2.323]], "N": [[5.811, 5.336, 9.354], [8.082, 9.789, 8.631], [7.013, 2.662, 8.337], [0.838, 1.335, 4.69], [6.301, 9.962, 3.866], [8.926, 6.238, 4.819], [3.604, 0.442, 0.524], [0.3, 7.0, 1.598], [8.016, 8.844, 5.869], [3.003, 0.106, 4.51], [7.502, 7.533, 0.237], [0.685, 8.565, 5.209]], "O": [[4.506, 1.608, 8.449], [1.34, 5.14, 4.2], [8.555, 4.806, 9.17], [1.922, 2.003, 9.151], [9.244, 2.14, 9.945], [0.79, 6.026, 9.337], [4.543, 8.593, 2.205], [7.168, 3.584, 0.788], [7.45, 6.118, 2.452], [4.01, 7.785, 4.836], [9.383, 9.416, 0.871], [4.248, 5.359, 3.304], [6.208, 6.582, 4.616], [9.556, 3.592, 5.104], [5.398, 1.732, 2.278], [9.611, 3.978, 1.672], [5.087, 3.22, 6.567], [2.475, 8.067, 0.4], [6.946, 4.126, 3.953], [1.087, 9.493, 2.664], [2.831, 4.123, 7.883], [4.911, 8.006, 9.796], [8.291, 1.283, 5.136], [8.843, 8.486, 3.286], [4.026, 3.332, 0.983], [2.869, 2.282, 2.884], [2.551, 5.476, 0.911], [1.949, 7.182, 7.409], [4.004, 5.435, 5.905], [8.058, 1.72, 2.307], [9.374, 7.492, 7.7], [6.156, 0.738, 6.51], [0.379, 5.187, 6.841], [2.771, 9.87, 7.94], [2.849, 3.015, 5.404], [6.675, 7.542, 7.841], [6.861, 9.855, 1.195], [9.752, 2.058, 7.227]], "Sc": [[0.782, 3.362, 8.481], [8.82, 5.778, 0.897], [2.568, 8.639, 6.408], [2.498, 4.56, 2.72]], "Si": [[7.066, 4.143, 9.254], [7.98, 9.162, 0.098], [0.549, 6.542, 7.788], [1.256, 9.814, 4.245], [8.626, 2.81, 1.192], [1.57, 6.725, 0.548], [9.644, 2.053, 5.531], [3.914, 1.829, 1.554], [10.016, 8.551, 2.082], [7.45, 5.625, 4.029], [4.614, 6.247, 4.654], [2.486, 1.762, 4.454], [0.046, 5.083, 5.174], [8.018, 8.43, 7.538], [9.203, 7.999, 4.873], [7.163, 0.132, 5.35], [6.735, 0.779, 2.46], [3.906, 8.811, 0.692], [6.2, 7.019, 9.335], [3.663, 3.967, 6.493], [3.128, 0.918, 8.976], [5.718, 2.028, 7.461]]}}, "run_times": ["a learned potential's quench at 7 K/ps in LAMMPS, 4 melts to a run, 4 runs (399 to 401 atoms): 3,622 to 3,693 s each on 4 vCPUs (AMD EPYC, Intel Xeon).", "a learned potential's quench of 6 small cells in LAMMPS (78 atoms): 374 s on 4 vCPUs (AMD EPYC).", "r²SCAN relaxation, 6 runs (78 to 81 atoms): 25 to 59 s each on 16 vCPUs (Intel Xeon).", "r²SCAN single point, 6 runs (78 to 81 atoms): 7 to 13 s each on 16 vCPUs (Intel Xeon).", "HSE06 single point, 6 runs (78 to 81 atoms): 17 to 40 s each on 16 vCPUs (Intel Xeon)."]}